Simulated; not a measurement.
{"series": "Competing phases: perovskite ATiO₃ with 2 Ca for A in 8 formula units, with its cations in a quasi-random order, stress-free", "what_changes": "A", "about": "These values are gathered from the members' own records, and the series may have further members that aren't given here. A pair of members is compared in the methods that have both. The methods disagree on it if two put it in opposite orders, each by more than any stated margin, and it's otherwise too close to tell if one is within that margin. Signs are counted likewise. A percentage is null where the mean size is within the margin. Agreement between methods doesn't show that they're right.", "quantities": [{"quantity": "its energy over the compounds into which it could split, in meV per formula unit", "methods_and_checks": ["DFT in VASP at 0 K, in small ordered cells, from structures that the learned potential PET-MAD proposed. Each functional has its own relaxations, but for HSE06, which is on the r²SCAN+rVV10 structures. For such cells it has no check against measurements. A doped cell is one arrangement in one shape of cell, either of which can decide the sign of a change."], "members": [{"member": "Ba", "note": "As the cell repeats, its added Ca atoms form endless rows of sites under 4 Å apart.", "r²SCAN+rVV10": 107.6, "PBEsol": 94.7, "LDA": 111.6, "HSE06": 91.7}, {"member": "Sr", "note": "As the cell repeats, its added Ca atoms form endless rows of sites under 4 Å apart. ", "r²SCAN+rVV10": 54.9, "PBEsol": 46.9, "LDA": 55.1, "HSE06": 49.8}], "agreement": {"margin": 1.5, "all methods": {"on_each_member's_sign": {"agree": 2, "disagree": 0}, "on_each_pair's_order": {"agree": 1, "disagree": 0}}, "PBEsol against r²SCAN+rVV10": {"on_each_member's_sign": {"agree": 2, "disagree": 0}, "on_each_pair's_order": {"agree": 1, "disagree": 0}, "mean_difference": -10.4, "mean_absolute_difference_as_percent_of_the_mean_size": 12.9, "mean_absolute_difference_in_changes_between_members_as_percent_of_their_mean_size": 9.3}, "LDA against r²SCAN+rVV10": {"on_each_member's_sign": {"agree": 2, "disagree": 0}, "on_each_pair's_order": {"agree": 1, "disagree": 0}, "mean_difference": 2.1, "mean_absolute_difference_as_percent_of_the_mean_size": 2.6, "mean_absolute_difference_in_changes_between_members_as_percent_of_their_mean_size": 7.2}, "HSE06 against r²SCAN+rVV10": {"on_each_member's_sign": {"agree": 2, "disagree": 0}, "on_each_pair's_order": {"agree": 1, "disagree": 0}, "mean_difference": -10.5, "mean_absolute_difference_as_percent_of_the_mean_size": 12.9, "mean_absolute_difference_in_changes_between_members_as_percent_of_their_mean_size": 20.5}}}]}